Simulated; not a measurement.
{"series": "Adsorption of compounds of C on amorphous HfO₂ with 6.7 F per nm²", "what_changes": "the ligands", "about": "These values are gathered from the members' own records, and the series may have further members that aren't given here. A pair of members is compared in the methods that have both. The methods disagree on it if two put it in opposite orders, each by more than any stated margin, and it's otherwise too close to tell if one is within that margin. Signs are counted likewise. A percentage is null where the mean size is within the margin. Agreement between methods doesn't show that they're right.", "quantities": [{"quantity": "adsorption energy, in eV", "methods_and_checks": ["Plane-wave PAW DFT, with one adsorbate in a periodic slab's cell. A learned potential proposed the poses, r²SCAN+rVV10 relaxed the best, and the other functionals took its lowest structure, which they relaxed again on metals and left as it was elsewhere, so another form may be lower in them. Each value is for the lowest structure found in which the adsorbate stays whole, counted from the clean slab and the free adsorbate, and is negative for binding. A member that reacted in every start, or in effect in its lowest structure, is missing. Reactions weren't searched for and no barrier was calculated, so a member with no remark on a lower product may be only metastable too. Members can also differ in their cell, as each one's coverage shows, and unlike surfaces in their slab's thickness and in how fully they're ended."], "members": [{"member": "CH4", "note": "0.8 per nm²; H partly bonded to the surface's Hf at 2.72 Å, reaching below the outermost atoms; counted from a metastable form of the clean slab; its class is unchecked against measurements", "r²SCAN+rVV10": -0.31, "rev-vdW-DF2": -0.23, "RPBE-D3": -0.27, "HSE06-D3": -0.33, "ωB97M-V": -0.32}, {"member": "CHF3", "note": "0.8 per nm²; F bonded to the surface's Hf at 2.52 Å, reaching below the outermost atoms; counted from a metastable form of the clean slab; its class is unchecked against measurements", "r²SCAN+rVV10": -0.69, "rev-vdW-DF2": -0.49, "RPBE-D3": -0.39, "HSE06-D3": -0.54, "ωB97M-V": -0.7}, {"member": "CF4", "note": "0.8 per nm²; F partly bonded to the surface's Hf at 2.74 Å, reaching below the outermost atoms; counted from a metastable form of the clean slab; its class is unchecked against measurements", "r²SCAN+rVV10": -0.47, "rev-vdW-DF2": -0.29, "RPBE-D3": -0.19, "HSE06-D3": -0.33, "ωB97M-V": -0.46}], "agreement": {"margin": 0.05, "all methods": {"on_each_member's_sign": {"agree": 3, "disagree": 0}, "on_each_pair's_order": {"agree": 2, "disagree": 1}}, "rev-vdW-DF2 against r²SCAN+rVV10": {"on_each_member's_sign": {"agree": 3, "disagree": 0}, "on_each_pair's_order": {"agree": 3, "disagree": 0}, "mean_difference": 0.153, "mean_absolute_difference_as_percent_of_the_mean_size": 31.3, "mean_absolute_difference_in_changes_between_members_as_percent_of_their_mean_size": 31.6}, "RPBE-D3 against r²SCAN+rVV10": {"on_each_member's_sign": {"agree": 3, "disagree": 0}, "on_each_pair's_order": {"agree": 2, "disagree": 1}, "mean_difference": 0.207, "mean_absolute_difference_as_percent_of_the_mean_size": 42.2, "mean_absolute_difference_in_changes_between_members_as_percent_of_their_mean_size": 68.4}, "HSE06-D3 against r²SCAN+rVV10": {"on_each_member's_sign": {"agree": 3, "disagree": 0}, "on_each_pair's_order": {"agree": 2, "disagree": 0, "too_close_to_tell": 1}, "mean_difference": 0.09, "mean_absolute_difference_as_percent_of_the_mean_size": 21.1, "mean_absolute_difference_in_changes_between_members_as_percent_of_their_mean_size": 44.7}, "ωB97M-V against r²SCAN+rVV10": {"on_each_member's_sign": {"agree": 3, "disagree": 0}, "on_each_pair's_order": {"agree": 3, "disagree": 0}, "mean_difference": -0.00333, "mean_absolute_difference_as_percent_of_the_mean_size": 2.0, "mean_absolute_difference_in_changes_between_members_as_percent_of_their_mean_size": 5.3}}}]}